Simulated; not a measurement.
{"formula": "FrCaP", "space_group": "P4/nmm", "property": "relaxed structure and formation energy", "method": {"name": "r²SCAN+rVV10", "program": "dft", "known_error": "On compounds with a large volume per atom in our tests, it missed measured formation enthalpies by 0.06 eV per atom and volumes by 1.7% on average."}, "notes": ["A learned potential took the relaxation's first steps, and DFT finished it. No distortion of lower symmetry was looked for, except any that an order of spins or orbitals brings, so the crystal may be unstable against one.", "The values with spin–orbit coupling rest on a further run, with no atom moved. All the others leave it out.", "The hull is built from a list of measured and predicted phases of these elements, in the same method. Most of those were relaxed by a learned potential and then loosely by DFT, which in a few left the potential's cell as it was.", "Our list of phases has no other structure of this formula, so none was compared.", "Nearly all the compounds of Fr from which the hull is built are copies of like elements' compounds, so a missing competing phase is likelier than usual.", "Francium has no stable isotope, so this crystal is radioactive.", "The gap in r²SCAN+rVV10 is typically 20 to 30% too narrow, by our tests."], "structure": {"origin_choice": 2, "cell": {"a": 5.067, "c": 8.199}, "sites": [["Fr", "2c", 0.25, 0.25, 0.3732], ["Ca", "2a", 0.75, 0.25, 0], ["P", "2c", 0.25, 0.25, 0.83]], "relaxed_in": "r²SCAN+rVV10", "before_relaxation": {"source": "a guess, made by putting other elements into another crystal's structure, with its cell estimated from like compounds, by learned potentials and a fit to DFT's volumes", "space_group": "P4/nmm", "origin_choice": 2, "cell": {"a": 5.17, "c": 8.173}, "sites": [["Fr", "2c", 0.25, 0.25, 0.3706], ["Ca", "2a", 0.75, 0.25, 0], ["P", "2c", 0.25, 0.25, 0.8289]]}}, "values": {"formation_energy_eV_per_atom": -0.97, "energy_above_hull_meV_per_atom": 0, "band_gap_eV": 1.79, "gap_is_direct": false, "least_direct_gap_eV": 2.03, "density_g_per_cm3": 4.64, "volume_Å3_per_atom": 35.09, "magnetic_order": "none", "formation_energy_with_spin_orbit_eV_per_atom": -0.975, "band_gap_with_spin_orbit_eV": 1.78, "least_direct_gap_with_spin_orbit_eV": 2.0, "dimensions_of_bonding": 3, "is_polar": false, "nearest_neighbours_Å": {"Ca–P": 2.89, "Fr–P": 3.75}, "neighbours": {"Fr": "5 P (1 at 3.75 and 4 at 3.95 Å) [FrP₅ square pyramid; 1 more P at 4.45 Å]", "Ca": "4 P at 2.89 Å [CaP₄ tetrahedron, angles 103 to 122°]", "P": "4 Ca at 2.89 Å and 5 Fr (1 at 3.75 and 4 at 3.95 Å)"}, "shortest_distances_of_other_pairs_Å": {"Ca–Ca": 3.58, "Fr–Ca": 3.97}, "lowest_mixture_of_other_formulas": [{"formula": "Ca4P3", "space_group": "Pbam", "share_of_atoms": 0.583, "formation_energy_eV_per_atom": -1.353, "structure_is_by_analogy": true}, {"formula": "Fr", "share_of_atoms": 0.222}, {"formula": "Fr4P3", "space_group": "Cmcm", "share_of_atoms": 0.194, "formation_energy_eV_per_atom": -0.473, "structure_is_by_analogy": true}], "energy_above_that_mixture_meV_per_atom": -89}, "notes_on_the_results": {"notes": ["Through its 4 P, Ca shares edges with 4 Ca, and corners with 4 Ca (Ca–P–Ca 122°). That count leaves out Fr.", "The formation energy is relative to bcc Fr (a calculated form, as the solid has never been made), fcc Ca and black P (measured enthalpies usually start from red P or else from white P, which lies higher).", "The relaxed crystal is itself among the listed phases, one built by analogy with a form of CsCaP.", "No moments survive from a start with parallel spins.", "The band gap is indirect, from a point near k = (0.46, 0.46, 0) to Γ. The least direct gap lies at Γ. Here k is in the reciprocal axes of the conventional cell."]}, "run_times": {"relaxation_and_ground_state": ["The learned potential PET-MAD, first guess at the structure, which DFT may not use (6 atoms): 9 s on 4 vCPUs (Intel Xeon).", "r²SCAN+rVV10 single point, 2 runs (6 atoms): 9 s (36 k-points) and 37 s (75 k-points, spin-polarised) on 4 vCPUs (Intel Xeon).", "r²SCAN+rVV10 relaxation, 2 runs (6 atoms): 71 s (75 k-points, 7 steps) and 80 s (192 k-points, 4 steps) on 4 vCPUs (Intel Xeon).", "r²SCAN+rVV10 single point with band energies, 2 runs (6 atoms, 75 k-points): 15 s (bands at 6 k-points) and 19 s (bands at 39 k-points) on 4 vCPUs (Intel Xeon).", "r²SCAN+rVV10+SOC single point with band energies (6 atoms, 36 k-points, bands at 12 k-points): 72 s on 4 vCPUs (Intel Xeon).", "Together these used 21 vCPU-minutes."]}}